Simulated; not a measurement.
{"what": "One Ar atom of 15 eV hits bare Si(100), with buckled dimers (p(2×2)), along the normal, as an ion from a plasma would", "aimed_at": "a point 0.1 Å from the highest Si atom", "series": "Other records change one of the energy, the projectile, the angle, the aim and the surface.", "method": "Born–Oppenheimer dynamics on r²SCAN forces from plane-wave PAW DFT in VASP, at a cutoff of 400 eV, with the PAW files Si_GW, H_GW and Ar_GW, the Γ point, Gaussian smearing of 0.08 eV and no dipole correction. Our script moved the atoms by velocity Verlet, with a varying time step. The slab was relaxed in r²SCAN, to forces of 0.04 eV/Å, and starts at rest, with no thermal or zero-point motion. The Ar arrives as a neutral atom with 15 eV far from the surface, and stands for an ion that has been neutralised on its way in. The atoms at the slab's back are on weak springs, with friction and a mass of at least 16 daltons, so that they take up the shock as a deep solid would. Atoms over 6.1 Å to the side of the first contact have a weaker friction, which takes up what would have spread sideways, unless the projectile has touched them or they're off their sites. Spin-polarised states are tried as atoms come loose. They're also tried every 70 steps while a bond is broken. If a trial's state is lower, and the atom or group that gains the moment is loose, that gets the difference back as motion, having been pulled back by too high a state. Otherwise the difference is lost. Whatever comes clear of the slab is taken out of the cell, and its energy is corrected for the rest of its way by calculating it and the slab apart. The run ends 60 fs after the last atom had 1 eV or was on its way out, or at a limit of time or steps. It goes on for up to 510 fs after the hardest collision while a halogen, or a projectile heavier than He, is driven in and most of the energy is potential, since it may then rebound. If a bond has changed, an atom other than H is over 2 Å from its place, or the slab has gained or lost an atom, it's then relaxed with its back held, which is a sudden quench.", "surface": "The slab was cut from the bulk crystal, with 7 atomic layers and an H-capped back. The lowest 2 layers and their H are held. The p(2×2) buckling stands in for the real face's closely related c(4×2). For this impact it was repeated sideways, to 2 times the area and thickened by 2.7 Å of its crystal. The cell is Si₁₄₄H₃₂, over 236 Å², and 11.9 Å thick. Here only 64 atoms count as its back, and the rest are free.", "known_errors": "This is one trajectory, and no yield or mean. The first collision changes smoothly with the aim and the energy, but what leaves and what damage stays can change wholly with a shift of a few tenths of an Å, as a real surface's vibrations would bring. The surface is undamaged, where one under a plasma is soon disordered. The electrons stay in their ground state, so an ion's neutralisation energy and any heating of the electrons are left out. Along the part of its path that lies no more than 1 Å outside the slab, Lindhard and Scharff's formula puts the projectile's loss to them at 0.1 eV (under 1% of its energy), which is only a rough guide for so slow an atom. The usual cells' sizes and frictions were tested with the learned potential NEP89 and a ZBL repulsion, on 780 impacts of Ar at 25 to 75 eV on 13 surfaces, against cells of about 800 to 1,500 atoms, which for the amorphous ones were wider but no deeper. The projectile's fate was the same in 97%, and the energy that it kept differed by a mean 0.4% of the impact's. Where either cell lost an atom off its top, both lost as many in about 70%. The counts of broken bonds differed by 28% of their mean. This sort of impact hasn't been checked against measurements.", "depths": "Depths count down from the host's top, which is the highest atom of its own elements in the slab at rest, outside any loose molecule, and are negative above that. Bonds are judged by distance.", "first_atoms_near_the_line_of_flight_in_r²SCAN": [{"atom": "Si", "depth_Å": 0.01, "off_the_line_by_Å": 0.1, "bonded_to": "3 Si", "its_shortest_bond_Å": 2.32}, {"atom": "Si", "off_the_line_by_Å": 1.82, "bonded_to": "4 Si", "its_shortest_bond_Å": 2.33}, {"atom": "Si", "off_the_line_by_Å": 1.99, "bonded_to": "4 Si", "its_shortest_bond_Å": 2.33}, {"atom": "Si", "depth_Å": 4.31, "off_the_line_by_Å": 1.22, "bonded_to": "4 Si", "its_shortest_bond_Å": 2.33}], "outcome_in_r²SCAN": "The Ar is reflected, and keeps 0.79 eV (5.3% of its energy). Nothing else leaves within 517 fs. Once relaxed, atoms of the slab that have moved by over 1 Å: 1 Si (it began level with the host's top). The furthest move is 1.67 Å. Bonds between its remaining atoms that are broken: 1 Si–Si. New ones: 4 Si–Si (2.50 to 2.71 Å).", "the_trajectory_in_r²SCAN": {"fs": 517, "steps": 191, "the_projectile's_greatest_depth_Å": -0.37, "its_closest_approaches_Å": {"Si": 1.69}, "falls_to_a_lower_electronic_state": ["0.06 eV at 157 fs"], "what_came_clear": [{"what": "Ar", "through": "the top", "clear_after_fs": 439, "kinetic_energy_far_away_eV": 0.79, "degrees_from_the_normal": 49, "turned_by_degrees": 131, "cost_of_the_rest_of_its_way_when_taken_out_eV": 0.02}], "greatest_kinetic_energy_of_one_of_the_slab's_atoms_eV": {"Si": {"in_the_trajectory": 10.1, "from_a_head-on_collision_of_two_free_atoms": 14.54}}, "where_the_energy_is_at_the_end_eV": {"the_motion_of_all_that_left": 0.79, "the_motion_of_all_that_stayed": 4.29, "potential_energy": 5.59, "taken_up_by_friction": 4.38, "lost_in_changes_of_electronic_state": 0.06, "lost_by_the_total's_error": -0.11}, "some_steps": {"columns": ["fs", "the projectile's depth, Å", "its kinetic energy, eV", "its nearest atom, Å", "the slab's kinetic energy, eV", "the potential energy, eV"], "rows": [[1.3, -3.79, 14.99, "Si 3.80", 0.0, 0.01], [8.9, -3.14, 14.83, "Si 3.15", 0.0, 0.18], [16.7, -2.49, 13.98, "Si 2.52", 0.03, 1.03], [24.9, -1.85, 11.49, "Si 1.95", 0.43, 3.13], [32.5, -1.35, 5.5, "Si 1.69", 3.82, 5.77], [36.9, -1.16, 2.5, "Si 1.77", 7.74, 4.81], [74.3, -0.62, 0.28, "Si 3.24", 7.51, 7.22], [114.9, -0.41, 0.24, "Si 3.40", 3.73, 11.06], [198.9, -0.6, 0.54, "Si 3.32", 4.05, 9.78], [267.9, -1.26, 0.78, "Si 3.43", 3.69, 9.2], [366.9, -2.51, 0.82, "Si 3.72", 3.22, 8.6], [432.9, -3.38, 0.8, "Si 4.11", 5.03, 6.01], [474.9, null, null, null, 3.87, 6.58], [516.9, null, null, null, 4.29, 5.59]]}}, "the_hardest_collision": {"about": "The step with the greatest force on the projectile, before anything had left. Its potential energy counts from the slab at rest and the projectile far away, and is a single point in each method on r²SCAN's structures. ", "fs": 32.5, "depth_Å": -1.35, "nearest_atom": "Si", "distance_Å": 1.69, "r²SCAN_force_eV_per_Å": 18.0, "the_projectile's_kinetic_energy_eV": 5.5, "potential_energy_eV": {"r²SCAN": 5.77, "r²SCAN+rVV10": 5.64, "PBEsol": 5.33, "RPBE": 6.21}, "the_methods'_spread": "0.88 eV, which is 6% of the impact's energy", "potential_energy_in_tests_eV": {"r²SCAN with a cutoff of 600 eV": 5.76}}, "afterwards": {"about": "The slab was relaxed in r²SCAN to forces of 0.03 eV/Å, which can leave a few tenths of an eV of strain. The lasting energy is that of this slab, and of each atom or group that was taken out, relaxed and at rest, over the untouched slab's and the free projectile's. The other methods' are single points on r²SCAN's structures. One k-point couples the damage to its periodic images, so each method's value includes +0.71 eV, by which a shifted 2×2 mesh changes r²SCAN's on the same structures.", "methods_on_its_sign": "they agree", "starting_places_with_no_like_atom_within_1_Å": "1 Si", "net_moment_before_and_after_μB": [0.0, 2.0], "the_furthest_moves_of_over_1_Å": ["Si from -0.09 -0.03 -0.01 to 0.38 -0.46 -1.55"]}, "starting_structure": {"about": "36 atoms at and beneath the first contact, relaxed in r²SCAN. All places are in Cartesian Å, with x and y from the aim, and z from the host's top. The line of flight crosses x = y = 0 at z = -0.01.", "cell": [[10.872, 10.872, 0.0], [-10.872, 10.872, 0.0], [0.0, 0.0, 25.9]], "r²SCAN_gap_on_these_k-points_eV": 0.43, "atoms": ["Si 4.44 0.87 0.00", "Si -1.00 -4.56 0.00", "Si -1.00 6.31 0.00", "Si -6.43 0.87 0.00", "Si -0.09 -0.03 -0.01", "Si -3.97 3.84 -0.70", "Si 1.47 -1.60 -0.71", "Si 2.88 2.43 -0.71", "Si -2.56 -3.00 -0.71", "Si 0.66 -3.66 -1.43", "Si -4.78 1.78 -1.43", "Si 6.10 1.78 -1.43", "Si 3.53 -0.79 -1.44", "Si -1.91 4.65 -1.43", "Si -1.91 -6.22 -1.43", "Si 0.82 1.62 -1.45", "Si -1.75 -0.95 -1.45", "Si 3.69 4.49 -1.45", "Si -4.62 -3.81 -1.45", "Si -0.55 3.14 -2.67", "Si -3.26 0.42 -2.67", "Si 4.89 -2.30 -2.68", "Si 2.17 -5.02 -2.67", "Si 2.18 0.41 -2.98", "Si -0.54 -2.30 -2.98", "Si 4.90 3.13 -2.98", "Si -3.26 -5.02 -2.98", "Si -1.93 1.80 -4.08", "Si 0.84 4.47 -4.08", "Si -4.60 -0.96 -4.08", "Si 3.51 -3.64 -4.08", "Si 0.79 -0.92 -4.31", "Si 3.55 1.75 -4.31", "Si -1.88 -3.68 -4.31", "Si -0.60 0.47 -5.55", "Si 2.19 -2.32 -5.55"]}, "run_times": ["r²SCAN relaxation in VASP (176 atoms): 1,310 s on 32 vCPUs (Intel Xeon).", "single points of a free atom or molecule in VASP, in several spin states (r²SCAN), 2 runs (1 atoms): 32 to 34 s each on 16 vCPUs (AMD EPYC, Intel Xeon).", "a leg of a r²SCAN trajectory in VASP, 4 runs (177 atoms): 4,760 to 7,427 s each on 32 vCPUs (AMD EPYC, Intel Xeon).", "single points in VASP (r²SCAN, r²SCAN+rVV10, PBEsol, RPBE), 3 runs (176 to 177 atoms): 286 to 877 s each on 32 vCPUs (AMD EPYC, Intel Xeon).", "single points of a free atom or molecule in VASP, in several spin states (r²SCAN, r²SCAN+rVV10, PBEsol, RPBE) (1 atoms): 54 s on 16 vCPUs (AMD EPYC).", "r²SCAN relaxation in VASP, after an impact (176 atoms): 2,872 s on 32 vCPUs (AMD EPYC).", "single point in VASP (r²SCAN), 4 runs (176 to 177 atoms): 312 to 1,367 s each on 32 vCPUs (AMD EPYC, Intel Xeon).", "r²SCAN single point in VASP, with Bader's charges by critic2 (176 atoms): 283 s on 32 vCPUs (AMD EPYC)."]}